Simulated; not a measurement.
{"material": "Fm-3m ZrO₂(111) on P-6m2 InSe(0001)", "family": "junctions of semiconductors and insulators", "design": {"substrate": "InSe P-6m2", "film": "ZrO2 Fm-3m", "fit": 1}, "method": "One abrupt interface between two stoichiometric slabs in vacuum, at 0 K, with the film strained to the substrate. Indices are on the axes of each space group's standard setting. Each crystal was relaxed beforehand in r²SCAN+rVV10 in VASP. The learned potential PET-MAD ranked its faces and endings, and with D3 chose the arrangement, and but for magnetic metals and some other magnets set the film's thinning and inner displacements and each slab's far face, which DFT holds as they are. r²SCAN+rVV10 in our DFT code (PAW, 480 eV, dipole correction) relaxed up to 6 Å on each side of the interface, and the same atoms of each slab alone, for up to three pairs of endings. The values are those of the pair with the highest work of separation less the cost of its two cuts, which is the potential's less what the bare slabs gain in DFT. Band edges are those of the unstrained bulk crystals in HSE06, plus any spin–orbit shift from r²SCAN in VASP, lined up by the atoms' potentials in each slab's middle, and followed to the interface along any field there.", "check_against_measurements": {"summary": "The valence offsets were compared with published measurements on 103 pairs, whatever face was measured, and the conduction offsets on 40, many of them derived from measured gaps. They were 0.91 and 0.93 eV off (root mean square). Half of the valence offsets were within 0.38 eV, but 19 missed by over 1 eV, and the worst by 3.9 eV. Sorted afterwards, those with a face that is said to be made neutral by a partly filled plane, or with a warning of a field, did no better than predicting no change, and those with a gap of over 6 eV were about 1.2 eV off. The work and the dipole are unchecked. About a fifth of the library was added after this comparison: most of its magnets, ordered alloys and semimetals, every crystal of over 24 atoms, and those with Pr, Nd or a noble gas.", "properties": {"valence offset": {"bar": "missed, with a mean error in a change of 0.92 eV, against a bar of 0.35 and 1.76 for predicting no change", "least_change_taken_as_resolved": "0.95 eV"}, "conduction offset": {"bar": "missed, with a mean error in a change of 0.70 eV, against a bar of 0.35 and 1.42 for predicting no change", "least_change_taken_as_resolved": "0.95 eV"}}}, "known_limit": "Our DFT code often warns that a k-mesh, which is shifted off Γ, lacks the crystal's symmetry. For 107 bulk crystals with that warning, the HSE06 gaps were within 0.1 eV of VASP's. Its effect on the slabs is untested.", "warnings": ["Nothing tests how far the two crystals would react in time, or whether this interface could be grown. Other faces, endings or oxygen contents can give very different values."], "substrate": {"formula": "InSe", "space_group": "P-6m2", "lattice_lengths_A": [4.026, 4.026, 16.891], "face": "(0001)", "cells_in_the_ending": 1, "outer_planes_before_relaxing": "Se, In at 1.3 Å", "on_the_relaxed_bare_face": "each element's outermost atom lies at a depth of 0.0 Å for Se and 1.3 Å for In", "hse06_gap_eV": 1.1, "r2scan_rvv10_gap_without_spin_orbit_coupling_eV": 0.79, "spin_orbit_coupling_included": true, "bare_ionisation_energy_eV": 5.66, "bare_electron_affinity_eV": 4.56}, "film": {"formula": "ZrO2", "space_group": "Fm-3m", "lattice_lengths_A": [5.081, 5.081, 5.081], "face": "(111)", "cells_in_the_ending": 1, "outer_planes_before_relaxing": "O, Zr at 0.7 Å, O at 1.5 Å, O at 2.9 Å", "on_the_relaxed_bare_face": "each element's outermost atom lies at a depth of 0.0 Å for O and 0.8 Å for Zr", "note": "The lattice lengths are the unstrained crystal's, and the bare levels the strained film's.", "hse06_gap_eV": 5.0, "r2scan_rvv10_gap_without_spin_orbit_coupling_eV": 3.89, "spin_orbit_coupling_included": true, "bare_ionisation_energy_eV": 8.06, "bare_electron_affinity_eV": 3.07}, "fit": "4 cells of ZrO₂(111) on 3 of InSe(0001), with [1-10] along [1-100], in 42.1 Å² and 132 atoms; the film is strained by −2.9% and −2.9% in the plane and +3.5% along its normal", "values": {"valence_offset_eV": -2.39, "conduction_offset_eV": 1.5, "work_of_separation_J_per_m2": 0.26, "shortest_distance_across_A": 3.22, "interface_dipole_eV": 0.01, "alignment": "straddling (type I), with the lower conduction edge in InSe and the higher valence edge in InSe"}, "standard_errors": {}, "definitions": {"valence_offset_eV": "The film's valence edge less the substrate's.", "conduction_offset_eV": "The film's conduction edge less the substrate's.", "work_of_separation_J_per_m2": "The energy to part the interface into two relaxed slabs, with the film still strained.", "shortest_distance_across_A": "The shortest distance between an atom of the substrate and one of the film.", "interface_dipole_eV": "How far joining raises the film's levels against the substrate's, from where a common vacuum level puts them."}, "search": ["the learned potential PET-MAD, with D3's dispersion, relaxed 32 placings, and has a work of separation of 0.30 J/m² for this one", "InSe ends, before relaxing and in one cell of its face, in Se, In at 1.3 Å", "ZrO₂ ends, before relaxing and in one cell of its face, in O, Zr at 0.7 Å, O at 1.5 Å, O at 2.9 Å"], "other_endings": [], "bonding": "shortest distance across 3.22 Å (O–Se, the film's atom first); contacts within 1.17 times their covalent radii and 0.7 Å of both atoms' shortest: none", "structure": {"cell_A": [[0.0, 6.973, 0.0], [-6.039, -3.487, 0.0], [0.0, 0.0, 67.2]], "symbols": "Se In In Se Se In In Se Se In In Se Se In In Se Se In In Se Se In In Se Se In In Se Se In In Se Se In In Se Se In In Se Se In In Se Se In In Se O Zr O O Zr O O Zr O O Zr O O Zr O O Zr O O Zr O O Zr O O Zr O O Zr O O Zr O O Zr O O Zr O O Zr O O Zr O O Zr O O Zr O O Zr O O Zr O O Zr O O Zr O O Zr O O Zr O O Zr O O Zr O O Zr O O Zr O O Zr O", "substrate_atoms": 48, "positions_from_the_learned_potential_A": [[-4.02, 0.01, 6.88], [-4.02, 2.33, 8.15], [-4.03, 2.32, 10.94], [-4.03, -0.0, 12.21], [-2.01, 1.16, 15.33], [-4.03, -0.0, 16.6], [-4.03, -0.0, 19.39], [-2.01, 1.16, 20.66], [-4.03, -0.0, 23.78], [-4.03, 2.32, 25.05], [-4.03, 2.32, 27.83], [-4.03, -0.0, 29.1], [-2.01, 1.16, 32.22], [-4.03, 0.0, 33.5], [-4.03, -0.0, 36.31], [-2.01, 1.18, 37.54], [-6.03, -3.48, 6.88], [-6.03, -1.16, 8.15], [0.0, 2.32, 10.94], [0.0, 0.0, 12.21], [-4.03, -2.32, 15.33], [0.0, 0.0, 16.6], [0.0, 0.0, 19.39], [-4.03, -2.32, 20.66], [0.0, 0.0, 23.78], [0.0, 2.32, 25.05], [0.0, 2.32, 27.83], [0.0, 0.0, 29.1], [-4.03, -2.32, 32.22], [-0.0, 0.0, 33.5], [-0.0, 6.97, 36.29], [-4.01, 4.62, 37.53], [-2.01, 3.49, 6.88], [-2.01, -1.16, 8.15], [-2.01, 5.81, 10.94], [-2.01, 3.49, 12.21], [0.0, 4.65, 15.33], [-2.01, 3.49, 16.6], [-2.01, 3.49, 19.39], [0.0, 4.65, 20.66], [-2.01, 3.49, 23.78], [-2.01, 5.81, 25.05], [-2.01, 5.81, 27.83], [-2.01, 3.49, 29.1], [0.0, 4.65, 32.22], [-2.01, 3.49, 33.49], [-2.01, 3.48, 36.26], [-0.03, 4.65, 37.54], [-2.91, 1.85, 60.32], [-3.92, 0.1, 59.47], [-1.9, 0.1, 58.68], [-3.92, 0.11, 57.26], [-1.91, 0.11, 56.47], [-2.91, 1.85, 55.69], [-1.9, 0.11, 54.22], [-2.91, 1.85, 53.44], [-3.92, 0.11, 52.66], [-2.91, 1.85, 51.18], [-3.92, 0.11, 50.41], [-1.9, 0.11, 49.63], [-3.92, 0.11, 48.15], [-1.9, 0.11, 47.37], [-2.91, 1.85, 46.59], [-1.9, 0.11, 45.11], [-2.91, 1.85, 44.35], [-3.91, 0.1, 43.55], [-2.91, 1.86, 42.13], [-3.92, 0.11, 41.37], [-1.91, 0.09, 40.51], [-2.91, -1.64, 60.32], [-3.92, 3.59, 59.47], [-1.9, 3.59, 58.68], [-3.92, 3.59, 57.26], [-1.91, 3.59, 56.47], [-2.91, -1.64, 55.69], [-1.9, 3.59, 54.22], [-2.91, -1.64, 53.44], [-3.92, 3.59, 52.66], [-2.91, -1.64, 51.18], [-3.92, 3.59, 50.41], [-1.9, 3.59, 49.63], [-3.92, 3.59, 48.15], [-1.9, 3.59, 47.37], [-2.91, -1.64, 46.59], [-1.9, 3.59, 45.11], [-2.91, -1.64, 44.35], [-3.92, 3.59, 43.56], [-2.91, -1.65, 42.12], [-3.92, 3.58, 41.35], [-1.9, 3.58, 40.48], [-5.93, 0.11, 60.32], [-0.9, 1.84, 59.47], [-4.92, -1.64, 58.68], [-0.9, 1.85, 57.26], [-4.93, -1.64, 56.47], [-5.93, 0.11, 55.69], [-4.92, -1.64, 54.22], [-5.93, 0.11, 53.44], [-0.9, 1.85, 52.66], [-5.93, 0.11, 51.18], [-0.9, 1.85, 50.41], [-4.92, -1.64, 49.63], [-0.9, 1.85, 48.15], [-4.92, -1.64, 47.37], [-5.93, 0.11, 46.59], [-4.92, -1.63, 45.11], [-5.93, 0.1, 44.35], [-0.89, 1.84, 43.55], [-5.93, 0.11, 42.14], [-0.9, 1.85, 41.35], [-4.94, -1.62, 40.5], [-5.93, -3.38, 60.32], [-0.9, 5.33, 59.47], [-4.92, 1.85, 58.68], [-0.9, 5.34, 57.26], [-4.93, 1.85, 56.47], [-5.93, -3.38, 55.69], [-4.92, 1.85, 54.22], [-5.93, -3.38, 53.44], [-0.9, 5.34, 52.66], [-5.93, -3.38, 51.18], [-0.9, 5.34, 50.41], [-4.92, 1.85, 49.63], [-0.9, 5.34, 48.15], [-4.92, 1.85, 47.37], [-5.93, -3.38, 46.59], [-4.92, 1.84, 45.11], [-5.93, -3.38, 44.35], [-0.9, 5.34, 43.55], [-5.92, -3.39, 42.12], [-0.9, 5.33, 41.35], [-4.9, 1.84, 40.49]], "relaxed_positions_A": [[-4.02, 0.01, 6.88], [-4.02, 2.33, 8.15], [-4.03, 2.32, 10.94], [-4.03, 0.0, 12.21], [-2.01, 1.16, 15.33], [-4.03, 0.0, 16.6], [-4.03, 0.0, 19.39], [-2.01, 1.16, 20.66], [-4.03, 0.0, 23.78], [-4.03, 2.32, 25.05], [-4.03, 2.32, 27.83], [-4.03, 0.0, 29.1], [-2.01, 1.16, 32.22], [-4.03, -0.0, 33.49], [-4.03, -0.0, 36.28], [-2.01, 1.18, 37.52], [-6.03, -3.48, 6.88], [-6.03, -1.16, 8.15], [0.0, 2.32, 10.94], [0.0, 0.0, 12.21], [-4.03, -2.32, 15.33], [0.0, 0.0, 16.6], [0.0, 0.0, 19.39], [-4.03, -2.32, 20.66], [0.0, 0.0, 23.78], [0.0, 2.32, 25.05], [0.0, 2.32, 27.83], [0.0, 0.0, 29.1], [-4.03, -2.32, 32.22], [0.0, -0.0, 33.49], [0.0, 6.97, 36.27], [-4.01, 4.63, 37.53], [-2.01, 3.49, 6.88], [-2.01, -1.16, 8.15], [-2.01, 5.81, 10.94], [-2.01, 3.49, 12.21], [0.0, 4.65, 15.33], [-2.01, 3.49, 16.6], [-2.01, 3.49, 19.39], [0.0, 4.65, 20.66], [-2.01, 3.49, 23.78], [-2.01, 5.81, 25.05], [-2.01, 5.81, 27.83], [-2.01, 3.49, 29.1], [0.0, 4.65, 32.22], [-2.01, 3.49, 33.47], [-2.01, 3.49, 36.24], [-0.02, 4.64, 37.54], [-2.91, 1.85, 60.36], [-3.92, 0.1, 59.51], [-1.9, 0.1, 58.73], [-3.92, 0.11, 57.3], [-1.91, 0.1, 56.52], [-2.91, 1.85, 55.74], [-1.9, 0.1, 54.27], [-2.91, 1.85, 53.49], [-3.92, 0.1, 52.71], [-2.91, 1.85, 51.23], [-3.92, 0.1, 50.45], [-1.9, 0.1, 49.67], [-3.92, 0.1, 48.2], [-1.9, 0.1, 47.42], [-2.91, 1.85, 46.64], [-1.91, 0.11, 45.16], [-2.91, 1.85, 44.37], [-3.91, 0.1, 43.58], [-2.91, 1.86, 42.16], [-3.92, 0.1, 41.38], [-1.91, 0.09, 40.55], [-2.91, -1.64, 60.36], [-3.92, 3.58, 59.51], [-1.9, 3.59, 58.73], [-3.92, 3.59, 57.3], [-1.91, 3.59, 56.52], [-2.91, -1.64, 55.74], [-1.9, 3.59, 54.27], [-2.91, -1.64, 53.49], [-3.92, 3.59, 52.71], [-2.91, -1.64, 51.23], [-3.92, 3.59, 50.45], [-1.9, 3.59, 49.67], [-3.92, 3.59, 48.2], [-1.9, 3.59, 47.42], [-2.91, -1.64, 46.64], [-1.9, 3.59, 45.15], [-2.91, -1.64, 44.37], [-3.92, 3.59, 43.59], [-2.91, -1.65, 42.15], [-3.91, 3.58, 41.37], [-1.9, 3.59, 40.51], [-5.93, 0.1, 60.36], [-0.9, 1.84, 59.51], [-4.92, -1.64, 58.73], [-0.9, 1.85, 57.3], [-4.93, -1.64, 56.52], [-5.93, 0.11, 55.74], [-4.92, -1.64, 54.27], [-5.93, 0.1, 53.49], [-0.9, 1.85, 52.71], [-5.93, 0.1, 51.23], [-0.9, 1.85, 50.45], [-4.92, -1.64, 49.67], [-0.9, 1.85, 48.2], [-4.92, -1.64, 47.42], [-5.93, 0.1, 46.64], [-4.92, -1.63, 45.16], [-5.93, 0.1, 44.37], [-0.89, 1.84, 43.58], [-5.94, 0.11, 42.16], [-0.89, 1.85, 41.37], [-4.94, -1.62, 40.54], [-5.93, -3.38, 60.36], [-0.9, 5.33, 59.51], [-4.92, 1.84, 58.73], [-0.9, 5.34, 57.3], [-4.93, 1.85, 56.52], [-5.93, -3.38, 55.74], [-4.92, 1.85, 54.27], [-5.93, -3.38, 53.49], [-0.9, 5.33, 52.71], [-5.93, -3.38, 51.23], [-0.9, 5.33, 50.45], [-4.92, 1.85, 49.67], [-0.9, 5.33, 48.2], [-4.92, 1.85, 47.42], [-5.93, -3.38, 46.64], [-4.92, 1.84, 45.15], [-5.93, -3.38, 44.37], [-0.9, 5.34, 43.59], [-5.92, -3.39, 42.14], [-0.9, 5.33, 41.37], [-4.9, 1.84, 40.53]], "largest_force_eV_per_A": 0.028}, "notes_on_the_results": {"warnings": ["In the slab of ZrO₂, the elements' potentials have shifted from the bulk's by amounts that differ by 0.26 eV, and their mean places its edges."]}, "run_times": ["structure search with the learned potential PET-MAD and D3 (132 atoms): 399 s on 16 vCPUs (AMD EPYC).", "r²SCAN+rVV10 potentials and edges of a bulk crystal in our DFT code, 2 runs (3 to 8 atoms): 3 to 7 s each on 16 vCPUs (AMD EPYC).", "HSE06 band edges of a bulk crystal in our DFT code, 2 runs (3 to 8 atoms): 7 to 10 s each on 16 vCPUs (AMD EPYC, Intel Xeon).", "r²SCAN+rVV10 relaxation of a slab in our DFT code, 3 runs (48 to 132 atoms): 52 to 873 s each on 16 vCPUs (AMD EPYC, Intel Xeon).", "r²SCAN+rVV10 single point of a slab in our DFT code, 3 runs (48 to 132 atoms): 50 to 222 s each on 16 vCPUs (AMD EPYC, Intel Xeon)."]}